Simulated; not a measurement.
{"film": "amorphous In–Ga–Zn oxide (In:Ga:Zn = 2:3:1)", "defect": "one F in place of an O", "series": "F atoms in place of O in amorphous In–Ga–Zn oxide (In:Ga:Zn = 2:3:1), from site to site", "method": "Plane-wave PAW DFT in our DFT code, at the one k-point (¼, ¼, ¼) and at the film's own fixed lattice. r²SCAN found the structures, with the middle of a smooth cutoff at 330 eV in the searches and then at 540 eV. HSE06, DD-PBE0 and HISS are single points at those structures, at 510 eV. DD-PBE0 has 1/ε∞ = 0.282 of exact exchange, by the film's calculated ε∞, and HISS is a double range-separated hybrid. An even number of electrons was relaxed without spin, and then tested for a lower magnetic state in r²SCAN, but not in the hybrids. \"HSE06, relaxed\" is no single point, but has each structure converged again in HSE06. At each charge DFT relaxed starting structures about the site. Where a first round of those gave a form of the wanted sort, with an even number of electrons, a learned potential proposed more. The lowest form of that sort was taken, which needn't be the lowest in the cell. Where hops were searched, it then settled, step by step, into any lower minimum that it reaches with its charge kept, either over less than 0.2 eV or, if that minimum is no hop away, by a way no higher than its lowest hop. The film wasn't annealed about it. At +1 it's the ion F⁻ at the chosen O's site, or within 2.5 Å of it. At −1, r²SCAN searched for a form that traps two further electrons on metals, of which one lies within 4.2 Å of that site or of the ion. Where there is none, or the level (+1/−1) lies over the conduction edge, it's a shallow donor as far as this search shows, and any such trap is at most metastable. Its starts had the ion at or beside its site, so that form and level are for an ion that has had no time to diffuse away. Parting into a neutral vacancy and a distant ion is often lower, and is estimated apart, where both were calculated. That adds the vacancy's formation energy to that of the added ion that is its cell's lowest in r²SCAN, with no interaction or barrier. Charge 0 wasn't searched, since all three traps of one electron that we tested gave it to the band in a larger cell. A hop moves the defect by over 1.5 Å, or changes which anions are bonded to each other. It keeps its charge all the way, and in r²SCAN has a barrier back of at least 0.15 eV. Ways on which the charge leaves for a band weren't aimed at, and don't count. A move of under 2.5 Å counts only if the ion both loses a metal and gains one. Changing places with an O was hardly searched. A hop may only cross the void that it's in, and leaving that can take several times as much, so the lowest doesn't show how mobile it is. Its hops were aimed at places between the film's atoms. Most leave its own site vacant, though an O may move in. Those by way of a second vacancy, which may be far lower, weren't searched. A hop's barrier is r²SCAN's highest saddle over the start, with no zero-point energy or correction for images. Where it has several, those within 0.1 eV of that one were tested too, and some lower ones, as where its prefactor is large. Its rate adds the waiting time over any of them that lengthens the wait by a quarter or more in some method. An untested one may still be the slowest. A rate is along that one way, and counts no time in any minimum but the start. A hop's end may fall further. A single hop may be undone, so these aren't the activation energies of diffusion. Climbing-image nudged elastic bands (NEBs) ran towards the likeliest neighbouring minima. A saddle was sought at each hump, and any that converged was relaxed down both sides, until saddles, or NEBs with no hump, joined the two ends, or a few rounds had run. The lowest hops found are given, with each sort of end in turn. Rates are from harmonic transition-state theory with quantum modes and no thermal expansion, times Skodje and Truhlar's tunnelling factor for a parabolic barrier. A prefactor is one saddle's rate divided by exp(−barrier/kT), so it includes the zero-point energy, which the barrier leaves out. Every method's rate has r²SCAN's prefactor, in which any other mode within 15 cm⁻¹ of zero counts as 15. The modes are the whole cell's, at the lower cutoff. Structures and charges are r²SCAN's. A way that was still unjoined after a few rounds of NEBs was dropped, unless those put it under every joined hop, in which case more were run. In, Ga and Zn count as bonded to O, F or N within 2.65, 2.35 and 2.5 Å, and to Cl within 0.35 more. Two anions are bonded within 2.1 Å, or 2.3 with Cl. A metal's count of O leaves out an added O₂. Its bond to O is broken or made if it passes that length by 0.15 Å on both sides.", "film's_making": "The film is modelled by 8 cubic, periodic and stoichiometric cells of 174 atoms, with no surface and no hydrogen of their own. A learned potential cooled each from a melt, at 10 K/ps from 1,900 to 700 K, at no pressure. r²SCAN relaxed the cells to zero pressure, though a cube keeps a shear stress of about 1 GPa, and aged them: it put a vacancy (neutral, and +2) or a proton at each O, or a hydride beside each metal atom, relaxed, undid that and relaxed again, and kept any form that was over 0.04 eV lower with no O–O or metal–metal bond. A wider search can still find lower ones. A sputtered or ALD film isn't made so, and its structure may differ.", "known_errors": "At 14 sites of seven such defects in two compositions, r²SCAN's search was repeated with about twice the starts and paths. Two, of F and Cl in an O's place, found lower starts and hadn't ended. Of the others' 14 lowest barriers, eight stayed within 0.05 eV, and six fell, by 3 to 23%, so a lower hop is often missed. Converged again in cells four times as large, in r²SCAN at the lower cutoff, 13 barriers moved by 0.06 eV (root mean square; 4% of their mean), and one of them by about 20%. Another, which moves 26 atoms, didn't converge there. At the same structures, 94 r²SCAN barriers, none of them O₂'s, differed in VASP by 0.05 eV (root mean square; 4% of their mean), and the oxide ion's by 9%. Against the RPA at the same structures, 131 barriers of F, Cl, N₂ and the oxide ion differed by 8% in r²SCAN, 4% in HSE06, 5% in DD-PBE0 and 14% in HISS (root mean squares, over their mean of 1.3 eV). These defects' prefactors weren't tested, and nor was the harmonic approximation.", "lab_check": "We know of no measured barrier or rate that is surely this defect's, so these values are unchecked.", "cell": {"atoms": "In24 Ga36 Zn12 O102", "side_Å": 12.95, "film's_density_g/cm³": 5.81}, "site": "cell 5, site 104 (In2Ga2), an O that was chosen at random, apart from its cell's others", "charges": [{"charge": "+1", "start": {"it_is": "a fluoride ion", "its_anions": [{"atom": "F", "its_metals_(and_how_many_O_each_has)": "Ga at 1.90 Å (3 O), In at 2.36 Å (5 O)", "Bader_charge_e": -0.8}]}, "search": "18 relaxations at neighbouring places, 11 NEBs and 9 saddles, some of which may be the same", "hops": [{"hop": "F moves to another place", "its_move_Å": 3.5, "its_metals": {"kept": "none", "lost": "InGa", "gained": "Zn2"}, "from_its_site_at_the_start_and_the_end_Å": [0.2, 3.7], "an_O_ends_within_1_Å_of_where_it_was": true, "saddles_on_the_way": 2, "film's_change": {"furthest_move": "F by 3.50 Å", "move_over_0.5_Å": "1 F, 5 O, 1 Ga and 1 In", "bonds_broken": "1 In–O and 1 Zn–O", "bonds_made": "2 In–O and 1 Ga–O"}, "saddle": {"its_unstable_mode_moves_most": "F", "its_anions": [{"atom": "F", "its_metals_(and_how_many_O_each_has)": "In at 2.07 Å (4 O), Zn at 2.31 Å (3 O)", "Bader_charge_e": -0.81}], "atoms_within_3.5_Å_of_the_moving_F_xyz": "F 0.00 0.00 0.00; In -1.42 0.21 1.49; Zn 0.16 2.26 -0.45; Ga 1.33 -1.62 -1.09; O 0.19 -0.84 -2.28; O 2.37 -0.79 0.18; O -0.88 2.16 1.10; Ga 1.64 -0.88 1.88; O -0.07 -1.12 2.40; O -0.84 1.75 -2.05; In -1.93 -0.17 -2.07; O -3.00 -0.07 0.05; O -1.74 -2.85 0.46", "imaginary_wavenumber_cm⁻¹": 90}, "end": {"it_is": "a fluoride ion", "its_anions": [{"atom": "F", "its_metals_(and_how_many_O_each_has)": "Zn at 2.03 Å (3 O), Zn at 2.12 Å (4 O)", "Bader_charge_e": -0.81}]}, "end_over_the_start_eV": {"r²SCAN": 1.68, "HSE06": 1.82, "DD-PBE0": 1.87, "HISS": 2.07, "HSE06, relaxed": 1.8}, "barrier_eV": {"r²SCAN": 2.24, "HSE06": 2.29, "DD-PBE0": 2.31, "HISS": 2.36, "HSE06, relaxed": 2.3}, "barrier's_range_across_methods": {"eV": 0.12, "percent_of_their_mean": 5}, "zero-point_change_eV": 0.0, "rates": {"100 °C": {"prefactor_THz": 3.6, "log10_of_the_rate_per_second": {"r²SCAN": -17.6, "HSE06": -18.4, "DD-PBE0": -18.7, "HISS": -19.3, "HSE06, relaxed": -18.6}, "range_in_decades": 1.7}, "250 °C": {"prefactor_THz": 3.7, "log10_of_the_rate_per_second": {"r²SCAN": -9.0, "HSE06": -9.5, "DD-PBE0": -9.7, "HISS": -10.2, "HSE06, relaxed": -9.6}, "range_in_decades": 1.2}, "400 °C": {"prefactor_THz": 3.7, "log10_of_the_rate_per_second": {"r²SCAN": -4.2, "HSE06": -4.6, "DD-PBE0": -4.7, "HISS": -5.1, "HSE06, relaxed": -4.7}, "range_in_decades": 0.9}}}], "barriers_of_the_other_hops_that_were_found,_in_r²SCAN_at_the_lower_cutoff_eV": [2.98, 3.22, 3.6], "notes": ["r²SCAN's search also met a minimum 0.60 eV under the start, with the defect 2.8 Å away and 5 of the atoms moved by over 0.5 Å."]}], "note_on_the_runs": "A run of rough relaxations has up to four, with the time of all and the steps of the longest.", "run_times": ["rough r²SCAN relaxations of a search, in our DFT code, 5 runs (174 atoms): 373 to 1,036 s each on 4 vCPUs (AMD EPYC, AMD EPYC 9755).", "rough r²SCAN bands, with their saddles and descents, in our DFT code, 11 runs (174 atoms): 820 to 3,444 s each on 4 vCPUs (AMD EPYC, AMD EPYC 9755, Intel Xeon).", "r²SCAN saddle search and single point, in our DFT code (174 atoms): 331 s on 8 vCPUs (AMD EPYC 9755).", "single points in HSE06, DD-PBE0, HISS, with the search for lower states, in our DFT code, 2 runs (174 atoms): 44 s each on one H100.", "HSE06 saddle search and single point, in our DFT code (174 atoms): 28 s on one H100.", "r²SCAN relaxation and single point, in our DFT code (174 atoms): 225 s on 8 vCPUs (AMD EPYC 9755).", "HSE06 relaxation and single point, in our DFT code (174 atoms): 29 s on one H100.", "the whole cell's rough r²SCAN force constants, by finite differences, in our DFT code, 2 runs (174 atoms): 247 to 261 s each on one H100."]}